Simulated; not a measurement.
{"formula": "LaPd2Al4", "space_group": "Pnma", "property": "orbital make-up of the electronic states", "method": {"name": "r²SCAN, with Löwdin's projections of the states", "program": "our DFT code", "known_error": "In our tests on 61 crystals, our DFT code and VASP agreed within 0.05 eV on a centre and 1 point on a share nine times in ten, but another choice of orbitals often changes a share by 10 to 60% of itself, and typically moves a centre by 0.1 eV, or by 0.3 for an early metal's d and 0.7 for a metal's p."}, "notes": ["Our DFT code projects the states on free atoms' orbitals, made orthogonal by Löwdin's method, and our own script averages over energy, so counts and shares are approximate.", "A shell's centre is the mean energy of the middle 80% of its filled states, over all its element's atoms, and its marks are the means around their 10% and 90% points. Its count includes its share of the bonds, so a formally empty shell has one too.", "Energies are from the Fermi level, and states are counted down to −12 eV, or −17 for La 5d and Al 3p. A shell may have gaps between its marks, so its centre is a mean and needn't be a level. Weight in a distant band can pull a mark far out, and the centre too.", "Densities of states are of both spins, and are converged to about 5%, except beside narrow peaks and in dips. Those at the Fermi level are averaged over about 0.1 eV, so beside a steep edge they take in its tail.", "The rest of the states lies in shells that aren't named, such as most elements' outer s, or in no orbital, as between the atoms. Most metals' empty p shells aren't projected on, so their neighbours' counts and shares take in part of that weight.", "The d shell of La is wide enough to take in part of the neighbours' states, so its weight in the filled states and at the Fermi level can be too high.", "The f shell of La is empty in the free atom, so its count is mixed in from other states, and its weight in the filled states and at the Fermi level depends much on the projection."], "caution": "The crystal's structure or ground state is in some doubt; see the notes after the results.", "structure": {"cell": {"a": 17.356, "b": 4.239, "c": 7.16}, "sites": [["La", "4c", 0.1167, 0.25, 0.0144], ["Pd", "4c", 0.2362, 0.25, 0.5465], ["Pd", "4c", 0.4635, 0.25, 0.8391], ["Al", "4c", 0.0965, 0.25, 0.5016], ["Al", "4c", 0.2977, 0.25, 0.2309], ["Al", "4c", 0.311, 0.25, 0.8497], ["Al", "4c", 0.4585, 0.25, 0.2154]], "relaxed_in": "r²SCAN", "starting_structure": "a guess, made by putting other elements into a known structure and scaling its cell"}, "values": {"filled_shells": {"La 5d": {"electrons_per_atom": 2.2, "centre_eV": -2.02, "lower_mark_eV": -5.6, "upper_mark_eV": -0.3}, "La 4f": {"electrons_per_atom": 0.1, "centre_eV": -1.61, "lower_mark_eV": -4.7, "upper_mark_eV": -0.2}, "Pd 4d": {"electrons_per_atom": 9.3, "centre_eV": -4.03, "lower_mark_eV": -5.5, "upper_mark_eV": -2.5}, "Al 3p": {"electrons_per_atom": 2.1, "centre_eV": -3.25, "lower_mark_eV": -7.2, "upper_mark_eV": -0.6}}, "states_at_the_fermi_level_per_eV_per_atom": 0.36, "mean_states_per_eV_per_atom_in_ranges_from_the_fermi_level": {"−1.5 to 0 eV": 0.47, "−0.3 to 0 eV": 0.4, "0 to 0.3 eV": 0.36, "0 to 1.5 eV": 0.31}, "shares_at_the_fermi_level_percent": {"Al 3p": 47, "La 5d": 26, "Pd 4d": 12, "La 4f": 3, "the rest": 13}, "states_at_the_fermi_level_per_eV_per_atom_of_its_element": {"La 5d": 0.66, "La 4f": 0.08, "Pd 4d": 0.15, "Al 3p": 0.3}}, "ground_state": {"method": "r²SCAN", "program": "our DFT code", "energy_above_hull_meV_per_atom": 2, "magnetic_order": "none"}, "notes_on_the_results": {"notes": ["Within 1.5 eV of the Fermi level the density of states, per eV and atom and averaged over about 0.1 eV, is highest (0.61) at −1.25 eV. Within 1.5 eV of the Fermi level it is lowest (0.22) at +1.25 eV.", "The remaining notes are on the crystal's structure and ground state.", "The crystal's relaxation moved far from the starting structure."]}, "run_times": {"this_property": ["Our DFT code, r²SCAN single point with density of states (28 atoms, 135 k-points, 576-point k-mesh for the density of states): 2.0 min on 16 vCPUs (Intel Xeon)."]}}